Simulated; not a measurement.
{"material": "Fm-3m ThGe(100) on F-43m GaAs(110)", "family": "metals on semiconductors and insulators", "design": {"substrate": "GaAs", "film": "ThGe", "fit": 1}, "method": "One abrupt interface between two stoichiometric slabs in vacuum, at 0 K, with the film strained to the substrate. Indices are on the axes of each space group's standard setting. Each crystal was relaxed beforehand in r²SCAN+rVV10 in VASP. The learned potential PET-MAD ranked its faces and endings, and with D3 chose the arrangement, and but for magnetic metals and some other magnets set the film's thinning and inner displacements and each slab's far face, which DFT holds as they are. r²SCAN+rVV10 in our DFT code (PAW, 480 eV, dipole correction) relaxed up to 6 Å on each side of the interface, and the same atoms of each slab alone, for up to three pairs of endings. The values are those of the pair with the highest work of separation less the cost of its two cuts, which is the potential's less what the bare slabs gain in DFT. Band edges are those of the unstrained bulk crystals in HSE06, plus any spin–orbit shift from r²SCAN in VASP, lined up by the atoms' potentials in each slab's middle, and followed to the interface along any field there.", "check_against_measurements": {"summary": "The barriers were compared with published measurements on 249 pairs, whatever face was measured and with a pair's two barriers related by its measured gap, and were 0.45 eV off for electrons and 0.53 for holes (root mean square), with the largest misses on wide gaps. Their differences between two substrates under one metal beat predicting none, though for electrons only narrowly without the gaps of over 5 eV, but those between two metals on one substrate didn't: they were 0.44 eV off against 0.38, though 70% of those measured at 0.2 eV or more had the right sign. The works were compared with those of 62 pairs, mostly from liquid drops on ceramics or glass and then raised by 28% (the median by which the solid metals' calculated surface energies exceed their liquids' measured surface tensions), and were 0.76 J/m² too high on average, most of all on nitrides, SiC and diamond, and their differences were worse than predicting none (1.04 against 0.54 J/m²). The dipole is unchecked. Where two metals' barriers were calculated to differ by 0.65 eV or more, the measured difference was typically a third of that, so a ranking of metals is the calculation's, and may not hold in real contacts. The 25 electron barriers that were calculated at 0.6 eV or less, with 1.5 eV or more for holes, were 0.5 eV too low on average. About a fifth of the library was added after this comparison: most of its magnets, ordered alloys and semimetals, every crystal of over 24 atoms, and those with Pr, Nd or a noble gas. Eleven electron barriers with those metals, seven of them Cr's, were then 0.77 eV off, or 0.43 without Cr on BN, which was 2.2 eV too low. Three more were stopped unfinished.", "properties": {"electron barrier": {"bar": "missed, with an error in a change of substrate of 0.63 eV, against a bar of 0.40 and 1.31 for predicting no change", "least_change_taken_as_resolved": "0.65 eV"}, "hole barrier": {"bar": "missed, with an error in a change of substrate of 0.80 eV, against a bar of 0.40 and 1.71 for predicting no change", "least_change_taken_as_resolved": "0.8 eV"}}, "failed": {"a barrier's change between two metals on one substrate": "an error of 0.44 eV, against a bar of 0.40 and 0.38 for predicting no change", "work of separation": "an error in a change of 1.04 J/m², against a bar of 0.45 and 0.54 for predicting no change"}}, "known_limit": "Against measurements of liquid metals on crystals with a gap, this method's works of separation did worse than predicting no change. They are those of ideal, clean faces, and can be many times the measured ones, above all on diamond, SiC and nitrides. Our DFT code often warns that a k-mesh, which is shifted off Γ, lacks the crystal's symmetry. For 107 bulk crystals with that warning, the HSE06 gaps were within 0.1 eV of VASP's. Its effect on the slabs is untested.", "warnings": ["Nothing tests how far the two crystals would react in time, or whether this interface could be grown. Other faces, endings or oxygen contents can give very different values."], "substrate": {"formula": "GaAs", "space_group": "F-43m", "lattice_lengths_A": [5.65, 5.65, 5.65], "face": "(110)", "cells_in_the_ending": 1, "outer_planes_before_relaxing": "GaAs, GaAs at 2.0 Å", "on_the_relaxed_bare_face": "each element's outermost atom lies at a depth of 0.0 Å for As and 0.7 Å for Ga", "hse06_gap_eV": 1.31, "r2scan_rvv10_gap_without_spin_orbit_coupling_eV": 1.02, "spin_orbit_coupling_included": true, "bare_ionisation_energy_eV": 5.17, "bare_electron_affinity_eV": 3.86}, "film": {"formula": "ThGe", "space_group": "Fm-3m", "lattice_lengths_A": [6.074, 6.074, 6.074], "face": "(100)", "cells_in_the_ending": 1, "outer_planes_before_relaxing": "ThGe, ThGe at 3.0 Å", "on_the_relaxed_bare_face": "each element's outermost atom lies at a depth of 0.0 Å for Ge and 0.1 Å for Th", "note": "The lattice lengths are the unstrained crystal's, and the bare levels the strained film's.", "bare_work_function_eV": 3.91}, "fit": "6 cells of ThGe(100) on 5 of GaAs(110), with [01-3] along [1-11], in 112.9 Å² and 168 atoms; the film is strained by +4.0% and −2.0% in the plane and +0.1% along its normal", "values": {"electron_barrier_eV": 0.49, "hole_barrier_eV": 0.82, "work_of_separation_J_per_m2": 1.12, "shortest_distance_across_A": 2.56, "interface_dipole_eV": -0.44}, "standard_errors": {}, "definitions": {"electron_barrier_eV": "The substrate's conduction edge less the Fermi level.", "hole_barrier_eV": "The Fermi level less the substrate's valence edge.", "work_of_separation_J_per_m2": "The energy to part the interface into two relaxed slabs, with the film still strained.", "shortest_distance_across_A": "The shortest distance between an atom of the substrate and one of the film.", "interface_dipole_eV": "How far joining raises the film's levels against the substrate's, from where a common vacuum level puts them."}, "search": ["the learned potential PET-MAD, with D3's dispersion, relaxed 32 placings, and has a work of separation of 1.10 J/m² for this one", "GaAs ends, before relaxing and in one cell of its face, in GaAs, GaAs at 2.0 Å", "ThGe ends, before relaxing and in one cell of its face, in ThGe, ThGe at 3.0 Å"], "other_endings": [], "bonding": "shortest distance across 2.56 Å (Ge–Ga, the film's atom first); contacts within 1.17 times their covalent radii and 0.7 Å of both atoms' shortest: Ge–Ga 3.5 per nm² at 2.56–2.62 Å, Ge–As 1.8 per nm² at 2.58–2.60 Å, Th–As 5.3 per nm² at 2.83–3.41 Å, Th–Ga 1.8 per nm² at 2.87–3.03 Å", "structure": {"cell_A": [[-7.99, 5.65, 0.0], [-3.995, -11.299, 0.0], [0.0, 0.0, 48.0]], "symbols": "Ga As Ga As Ga As Ga As Ga As Ga As Ga As Ga As Ga As Ga As Ga As Ga As Ga As Ga As Ga As Ga As Ga As Ga As Ga As Ga As Ga As Ga As Ga As Ga As Ga As Ga As Ga As Ga As Ga As Ga As Ga As Ga As Ga As Ga As Ga As Ga As Ga As Ga As Ga As Ga As Ga As Ga As Ga As Ga As Ga As Ga As Ga As Ga As Ga As Ga As Ga As Ga As Ga As Ga As Ga As Ga As Ga As Ga As Ga As Ga As Th Ge Th Ge Th Ge Th Ge Th Ge Th Ge Th Ge Th Ge Th Ge Th Ge Th Ge Th Ge Th Ge Th Ge Th Ge Th Ge Th Ge Th Ge Th Ge Th Ge Th Ge Th Ge Th Ge Th Ge", "substrate_atoms": 120, "positions_from_the_learned_potential_A": [[-6.0, -3.23, 7.76], [-8.0, -4.42, 7.09], [-7.99, -5.63, 9.24], [-6.0, -1.4, 9.34], [-5.99, -2.84, 11.34], [-7.99, -4.26, 11.31], [-7.99, -5.65, 13.32], [-5.99, -1.41, 13.32], [-5.99, -2.82, 15.32], [-7.99, -4.24, 15.32], [-7.99, -5.65, 17.31], [-5.99, -1.41, 17.31], [-5.99, -2.82, 19.31], [-7.99, -4.24, 19.31], [-7.99, -5.65, 21.31], [-5.99, -1.41, 21.31], [-5.99, -2.82, 23.31], [-7.99, -4.24, 23.31], [-8.03, -5.58, 25.36], [-6.0, -1.42, 25.31], [-5.94, -2.82, 27.3], [-7.99, -4.2, 27.46], [-8.08, -5.85, 29.37], [-5.88, -1.58, 29.39], [-6.0, 2.42, 7.76], [-8.0, 1.23, 7.09], [-7.99, 0.01, 9.24], [-9.99, -7.05, 9.34], [-5.99, 2.81, 11.34], [-7.99, 1.39, 11.31], [-7.99, 0.0, 13.32], [-9.99, -7.06, 13.32], [-5.99, 2.82, 15.32], [-7.99, 1.41, 15.32], [-7.99, 0.0, 17.31], [-5.99, 4.24, 17.31], [-5.99, 2.82, 19.31], [-7.99, 1.41, 19.31], [-7.99, -0.0, 21.31], [-5.99, 4.24, 21.31], [-5.99, 2.82, 23.31], [-7.99, 1.41, 23.31], [-7.98, 0.01, 25.31], [-9.97, -7.07, 25.29], [-6.05, 2.79, 27.25], [-7.99, 1.33, 27.4], [-7.78, -0.07, 29.46], [-6.13, 4.13, 29.26], [-2.0, -3.23, 7.76], [-4.0, -4.42, 7.09], [-4.0, -5.63, 9.24], [-2.0, -1.4, 9.34], [-2.0, -2.84, 11.34], [-4.0, -4.26, 11.31], [-3.99, -5.65, 13.32], [-2.0, -1.41, 13.32], [-2.0, -2.82, 15.32], [-3.99, -4.24, 15.32], [-3.99, -5.65, 17.31], [-2.0, -1.41, 17.31], [-2.0, -2.82, 19.31], [-3.99, -4.24, 19.31], [-3.99, -5.65, 21.31], [-2.0, -1.41, 21.31], [-2.0, -2.82, 23.31], [-3.99, -4.24, 23.31], [-3.97, -5.62, 25.32], [-1.99, -1.46, 25.37], [-1.96, -2.86, 27.42], [-3.97, -4.24, 27.35], [-4.24, -5.56, 29.4], [-1.92, -1.37, 29.45], [-6.0, -8.88, 7.76], [-4.0, 1.23, 7.09], [-4.0, 0.01, 9.24], [-6.0, -7.05, 9.34], [-5.99, -8.49, 11.34], [-4.0, 1.39, 11.31], [-3.99, 0.0, 13.32], [-5.99, -7.06, 13.32], [-5.99, -8.47, 15.32], [-3.99, 1.41, 15.32], [-3.99, 0.0, 17.31], [-5.99, -7.06, 17.31], [-5.99, -8.47, 19.31], [-3.99, 1.41, 19.31], [-3.99, 0.0, 21.31], [-5.99, -7.06, 21.31], [-5.99, -8.47, 23.31], [-3.99, 1.41, 23.31], [-3.99, -0.05, 25.28], [-6.02, -6.97, 25.22], [-6.02, -8.47, 27.08], [-4.0, 1.42, 27.25], [-3.93, 0.28, 29.39], [-6.02, -7.23, 29.09], [-9.99, -3.23, 7.76], [-4.0, -10.07, 7.09], [-4.0, -11.28, 9.24], [-9.99, -1.4, 9.34], [-9.99, -2.84, 11.34], [-4.0, -9.91, 11.31], [0.0, 0.0, 13.32], [-9.99, -1.41, 13.32], [-9.99, -2.82, 15.32], [-3.99, -9.89, 15.32], [0.0, 0.0, 17.31], [-9.99, -1.41, 17.31], [-9.99, -2.82, 19.31], [-3.99, -9.89, 19.31], [0.0, 0.0, 21.31], [-9.99, -1.41, 21.31], [-9.99, -2.82, 23.31], [-3.99, -9.89, 23.31], [-7.98, 5.59, 25.21], [-9.97, -1.39, 25.32], [-9.97, -2.77, 27.33], [-3.99, -9.79, 27.06], [-11.94, -5.53, 28.96], [-10.07, -1.37, 29.46], [-2.94, 1.49, 40.74], [-3.94, -10.75, 40.91], [-3.94, -10.75, 37.8], [-2.94, 1.5, 37.81], [-2.99, 1.47, 34.8], [-3.94, -10.72, 34.8], [-3.99, -10.84, 31.89], [-3.05, 1.47, 31.63], [-4.94, -4.16, 40.74], [-1.94, -5.1, 40.91], [-1.94, -5.1, 37.8], [-4.94, -4.15, 37.81], [-4.93, -4.19, 34.8], [-1.94, -5.08, 34.81], [-1.98, -5.14, 31.88], [-4.84, -4.26, 31.6], [-6.93, -0.39, 40.74], [-3.94, -1.33, 40.91], [-3.94, -1.33, 37.8], [-6.94, -0.39, 37.81], [-6.94, -0.37, 34.86], [-3.96, -1.35, 34.81], [-4.0, -1.38, 31.86], [-7.04, -0.18, 31.91], [-0.94, -2.27, 40.74], [-5.93, 2.43, 40.91], [-5.94, 2.44, 37.8], [-0.95, -2.27, 37.81], [-0.98, -2.25, 34.82], [-5.96, 2.48, 34.78], [-5.93, 2.54, 31.81], [-1.01, -2.34, 31.63], [-8.93, -6.04, 40.74], [-5.93, -6.98, 40.91], [-5.94, -6.98, 37.8], [-8.94, -6.04, 37.81], [-8.9, -6.02, 34.84], [-5.9, -7.02, 34.84], [-5.97, -7.0, 31.91], [-8.83, -5.84, 31.83], [-2.94, -7.92, 40.74], [-7.93, -3.22, 40.91], [-7.93, -3.21, 37.8], [-2.94, -7.92, 37.81], [-2.9, -7.9, 34.81], [-7.9, -3.2, 34.7], [-7.79, -3.1, 31.65], [-2.86, -8.06, 31.64]], "relaxed_positions_A": [[-6.0, -3.23, 7.76], [-8.0, -4.42, 7.09], [-7.99, -5.63, 9.24], [-6.0, -1.4, 9.34], [-5.99, -2.84, 11.34], [-7.99, -4.26, 11.31], [-7.99, -5.65, 13.32], [-5.99, -1.41, 13.32], [-5.99, -2.82, 15.32], [-7.99, -4.24, 15.32], [-7.99, -5.65, 17.31], [-5.99, -1.41, 17.31], [-5.99, -2.82, 19.31], [-7.99, -4.24, 19.31], [-7.99, -5.65, 21.31], [-5.99, -1.41, 21.31], [-5.99, -2.82, 23.31], [-7.99, -4.24, 23.31], [-8.02, -5.57, 25.38], [-6.0, -1.43, 25.31], [-5.94, -2.81, 27.33], [-7.98, -4.2, 27.47], [-8.07, -5.84, 29.37], [-5.85, -1.51, 29.38], [-6.0, 2.42, 7.76], [-8.0, 1.23, 7.09], [-7.99, 0.01, 9.24], [-9.99, -7.05, 9.34], [-5.99, 2.81, 11.34], [-7.99, 1.39, 11.31], [-7.99, 0.0, 13.32], [-9.99, -7.06, 13.32], [-5.99, 2.82, 15.32], [-7.99, 1.41, 15.32], [-7.99, 0.0, 17.31], [-5.99, 4.24, 17.31], [-5.99, 2.82, 19.31], [-7.99, 1.41, 19.31], [-7.99, 0.0, 21.31], [-5.99, 4.24, 21.31], [-5.99, 2.82, 23.31], [-7.99, 1.41, 23.31], [-7.98, 0.0, 25.32], [-9.97, -7.08, 25.3], [-6.08, 2.8, 27.3], [-8.0, 1.31, 27.4], [-7.81, -0.09, 29.46], [-6.16, 4.2, 29.27], [-2.0, -3.23, 7.76], [-4.0, -4.42, 7.09], [-4.0, -5.63, 9.24], [-2.0, -1.4, 9.34], [-2.0, -2.84, 11.34], [-4.0, -4.26, 11.31], [-3.99, -5.65, 13.32], [-2.0, -1.41, 13.32], [-2.0, -2.82, 15.32], [-3.99, -4.24, 15.32], [-3.99, -5.65, 17.31], [-2.0, -1.41, 17.31], [-2.0, -2.82, 19.31], [-3.99, -4.24, 19.31], [-3.99, -5.65, 21.31], [-2.0, -1.41, 21.31], [-2.0, -2.82, 23.31], [-3.99, -4.24, 23.31], [-3.97, -5.63, 25.33], [-1.99, -1.46, 25.37], [-1.94, -2.85, 27.44], [-3.96, -4.23, 27.35], [-4.26, -5.51, 29.42], [-1.89, -1.36, 29.46], [-6.0, -8.88, 7.76], [-4.0, 1.23, 7.09], [-4.0, 0.01, 9.24], [-6.0, -7.05, 9.34], [-5.99, -8.49, 11.34], [-4.0, 1.39, 11.31], [-3.99, 0.0, 13.32], [-5.99, -7.06, 13.32], [-5.99, -8.47, 15.32], [-3.99, 1.41, 15.32], [-3.99, 0.0, 17.31], [-5.99, -7.06, 17.31], [-5.99, -8.47, 19.31], [-3.99, 1.41, 19.31], [-3.99, 0.0, 21.31], [-5.99, -7.06, 21.31], [-5.99, -8.47, 23.31], [-3.99, 1.41, 23.31], [-3.99, -0.04, 25.3], [-6.01, -6.96, 25.2], [-6.02, -8.45, 27.06], [-4.01, 1.44, 27.25], [-3.83, 0.34, 29.4], [-6.02, -7.19, 29.06], [-9.99, -3.23, 7.76], [-4.0, -10.07, 7.09], [-4.0, -11.28, 9.24], [-9.99, -1.4, 9.34], [-9.99, -2.84, 11.34], [-4.0, -9.91, 11.31], [0.0, 0.0, 13.32], [-9.99, -1.41, 13.32], [-9.99, -2.82, 15.32], [-3.99, -9.89, 15.32], [0.0, 0.0, 17.31], [-9.99, -1.41, 17.31], [-9.99, -2.82, 19.31], [-3.99, -9.89, 19.31], [0.0, 0.0, 21.31], [-9.99, -1.41, 21.31], [-9.99, -2.82, 23.31], [-3.99, -9.89, 23.31], [-7.98, 5.58, 25.21], [-9.97, -1.4, 25.31], [-9.97, -2.78, 27.34], [-4.0, -9.77, 27.02], [-11.96, -5.35, 29.01], [-10.09, -1.4, 29.47], [-2.95, 1.49, 40.71], [-3.94, -10.75, 40.88], [-3.94, -10.75, 37.77], [-2.95, 1.49, 37.78], [-2.98, 1.46, 34.76], [-3.96, -10.7, 34.79], [-3.94, -10.96, 31.88], [-3.06, 1.39, 31.68], [-4.94, -4.16, 40.71], [-1.94, -5.11, 40.88], [-1.95, -5.1, 37.77], [-4.95, -4.16, 37.78], [-4.95, -4.19, 34.76], [-1.96, -5.09, 34.8], [-2.0, -5.21, 31.88], [-4.87, -4.33, 31.67], [-6.94, -0.4, 40.71], [-3.94, -1.34, 40.88], [-3.94, -1.34, 37.77], [-6.94, -0.39, 37.78], [-6.95, -0.39, 34.8], [-3.97, -1.37, 34.79], [-4.03, -1.44, 31.85], [-7.05, -0.18, 31.9], [-0.95, -2.28, 40.71], [-5.94, 2.43, 40.88], [-5.94, 2.43, 37.77], [-0.95, -2.28, 37.78], [-0.97, -2.26, 34.77], [-5.95, 2.47, 34.75], [-5.92, 2.51, 31.77], [-1.08, -2.39, 31.68], [-8.94, -6.05, 40.71], [-5.94, -6.99, 40.88], [-5.94, -6.99, 37.77], [-8.94, -6.04, 37.78], [-8.92, -6.03, 34.78], [-5.94, -7.03, 34.82], [-5.95, -7.07, 31.89], [-8.79, -5.87, 31.84], [-2.95, -7.93, 40.71], [-7.94, -3.22, 40.88], [-7.94, -3.22, 37.77], [-2.95, -7.93, 37.78], [-2.92, -7.92, 34.75], [-7.92, -3.21, 34.69], [-7.83, -3.11, 31.64], [-2.89, -8.14, 31.69]], "largest_force_eV_per_A": 0.051}, "run_times": ["structure search with the learned potential PET-MAD and D3 (168 atoms): 191 s on 16 vCPUs (Intel Xeon).", "r²SCAN+rVV10 potentials and edges of a bulk crystal in our DFT code (2 atoms): 9 s on 16 vCPUs (Intel Xeon).", "HSE06 band edges of a bulk crystal in our DFT code (2 atoms): 11 s on 16 vCPUs (Intel Xeon).", "r²SCAN+rVV10 relaxation of a slab in our DFT code, 3 runs (48 to 168 atoms): 69 to 1,378 s each on 16 vCPUs (AMD EPYC, Intel Xeon).", "r²SCAN+rVV10 single point of a slab in our DFT code (168 atoms): 792 s on 60 vCPUs (Intel Xeon).", "r²SCAN+rVV10 single point of a slab in our DFT code, 2 runs (48 to 120 atoms): 97 to 253 s each on 16 vCPUs (AMD EPYC, Intel Xeon)."]}